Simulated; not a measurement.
{"reaction": "RhCl(PF3)2 + Al(C2H5)3 → Rh(C2H5)(PF3)2 + Al(C2H5)2Cl", "what": "Exchange of ligands in the gas: Cl on Rh changes places with C2H5 on the Al of Al(C2H5)3.", "about": "One reaction of two uncharged molecules in the gas. The first is a precursor for atomic layer or chemical vapour deposition, a fragment of one or the product of its earlier exchanges, and the other a co-reactant, etchant, by-product or radical that it may meet. Such reactions run where doses overlap, and are only analogues of those on a surface. The reaction was listed by rule, so the same pair may react faster in another way, and its molecules may never have been made. Each is taken as a monomer, though some, such as BH3 and many of Al's, dimerise. Formulas show which atoms are joined, and no multiple bonds.", "method": {"program": "PySCF 2.15.1, in Gaussian basis sets with density fitting. Elements beyond Kr have scalar-relativistic core potentials, and lighter ones no relativity.", "search": "The learned potential OrbMol-v2 searched each molecule's shapes, conformers and spins. It sought the path from random guesses with the bonds half made, and by drawing the free molecules together, and followed each saddle down on both sides. Isomers of one complex are taken to interconvert freely.", "structures": "The lowest few forms of each molecule and the lowest path's saddles were relaxed in ωB97X-D3(BJ), in def2-TZVP with def2-SVP on C and H. So were that path's intermediates, and the reactants' complex and the deepest one where the potential binds them by over 34 kJ/mol, in one whole spin. That functional also gave the harmonic vibrations (by finite differences), the dipoles, the Mayer bond orders and the Hirshfeld charges, whose free atoms are spherical, spin-restricted Hartree–Fock ones.", "energies": "Single points on those structures in def2-TZVPD, with no counterpoise correction. ωB97M-V is the main method, and each molecule has the spin that is lowest in it. Open shells are unrestricted, and so is a singlet saddle, pair's complex or molecule with a partly filled d shell, where ωB97X-D3(BJ) finds that lower. Those states were tested for stability only in that functional, from which the others start. The d⁰ molecules of Cr, Ru and Os were tested too, unless a doubt says otherwise, but are taken as open shells only where all four functionals prefer that by 8 kJ/mol or more, since exact exchange favours it. Other singlet molecules are restricted and untested. r²SCAN has no exact exchange, and usually puts barriers too low. Spin–orbit coupling is left out, but for the levels of free O, OH and halogen atoms, which are from separate first-order PBE0 runs in our DFT code.", "thermal_terms": "Ideal gases at 1 bar, of rigid rotors with unscaled harmonic vibrations, each in one conformer. The entropy of modes under about 100 cm⁻¹ is damped by Grimme's formula. All the methods share these terms.", "rates": "Transition-state theory from the free reactants over each saddle, with Eckart's tunnelling. That is in series with their meeting, as hard spheres 5 Å across, and with the products' parting, by detailed balance with such a meeting (or for a single product, with its falling apart at kT/h). They're forward rates, in the limit of high pressure, with any complex in a steady state. An error of 10 kJ/mol changes one eightfold at 300 °C. The shared entropies' error can be tenfold too, and isn't in the spread."}, "known_errors": ["Against measurements on small molecules, ωB97M-V missed three of our five marks. Its reaction enthalpies are off by 7 kJ/mol on average (8%) in 27 cases with no transition metal, which passed, and by 20 (24%) in 14 with one, which missed. Its 16 rates of abstraction are off threefold on average, which passed. Its 12 other rates are off twentyfold, and their changes between like cases by 106%, which missed. The worst are its only two of transition metals: Ti(NMe2)4 with NH3 is ten million times too slow, for no known reason, and Fe(CO)4 with H2, which changes spin, 20,000 times too fast. Its 20 activation energies are off by 7 kJ/mol (42%), which missed. In that order CCSD(T), which lacks that Ti case, is off by 6%, 16%, elevenfold, eightfold and 21%. Four more cases have no calculated rate. Nearly all the rates are of silanes and germanes, and none is of Mo, W, Ru, Rh or Ir, nor of an exchange between centres, a silylation, an addition to an oxo or a transfer of O.", "In 47 random cases with a rate, most of them small, a separate search from other random starts gave one over ten times higher in 1 (2%), by 300,000 times, and over ten times lower in 2.", "DFT refines only the potential's lowest saddle for a stage, unless that fails. "], "molecules": {"RhCl(PF3)2": {"spin": "singlet", "reacting_bonds": ["Rh–Cl 2.26 Å, order 0.86"], "charges_e": ["Rh +0.13"], "dipole_D": 2.99, "symmetry_number": 1}, "Al(C2H5)3": {"spin": "singlet", "reacting_bonds": ["Al–C 1.96 Å, order 1.03"], "charges_e": ["Al +0.57"], "dipole_D": 0.0, "symmetry_number": 3}, "Rh(C2H5)(PF3)2": {"spin": "singlet", "reacting_bonds": ["Rh–C 2.06 Å, order 0.81"], "charges_e": ["Rh +0.04"], "dipole_D": 3.34, "symmetry_number": 1}, "Al(C2H5)2Cl": {"spin": "singlet", "reacting_bonds": ["Al–Cl 2.11 Å, order 1.14"], "charges_e": ["Al +0.56"], "dipole_D": 2.16, "symmetry_number": 2}}, "reaction_enthalpy_at_298_K_kJ_mol": {"ωB97M-V": -110.6, "PW6B95-D3(BJ)": -111.0, "PBE0-D3(BJ)": -109.5, "r²SCAN-D4": -109.2, "range": "1.8 kJ/mol, 2% of their mean size", "signs": "agree"}, "of_which_zero_point_kJ_mol": 0.4, "reaction_entropy_at_298_K_J_mol_K": -11.7, "ωB97M-V_reaction_free_energy_at_1_bar_kJ_mol": {"100 °C": -106.5, "200 °C": -105.9, "300 °C": -105.3, "400 °C": -104.8}, "paths": [{"whole_spin": "singlet", "tries": 100, "path": "The lowest found. A lower one may exist.", "stages": [{"no_saddle_in_DFT": "On the potential the free reactants can fall together into an intermediate with both the old and the new bonds with no barrier. ωB97X-D3(BJ) single points at 22 places on that approach, from +13 to -199 kJ/mol over those molecules in their lowest spins, rise by 7 kJ/mol, so there may be a barrier of up to about that, but a search from their top found no saddle of this reaction."}, {"no_barrier": "On the potential the free products can fall together into an intermediate with both the old and the new bonds with no barrier. ωB97X-D3(BJ) single points at 18 places on that approach, from +5 to -107 kJ/mol over those molecules in their lowest spins, show none over 4 kJ/mol, though one between two of them wouldn't show, and that functional and basis tend to bind more than ωB97M-V does."}], "lowest_complexes_found": [{"what": "the products' complex", "enthalpy_over_the_free_reactants_at_298_K_kJ_mol": {"ωB97M-V": -198.0, "PW6B95-D3(BJ)": -201.0, "PBE0-D3(BJ)": -199.8, "r²SCAN-D4": -204.2, "range": "6.2 kJ/mol, 3% of their mean size", "signs": "agree"}, "entropy_at_298_K_J_mol_K": -207.7, "parting": ["Rh–Cl 3.74 Å, order 0.00", "Al–C 3.11 Å, order 0.04"], "forming": ["Rh–C 2.10 Å, order 0.88", "Al–Cl 2.13 Å, order 1.11"], "other_bonds_between_the_two": ["Rh–Al 2.34 Å, order 0.67", "Rh–C 2.28 Å, order 0.49"], "charge_on_the_first_reactants_atoms_e": -0.03}, {"what": "an intermediate with both the old and the new bonds", "enthalpy_over_the_free_reactants_at_298_K_kJ_mol": {"ωB97M-V": -174.9, "PW6B95-D3(BJ)": -178.4, "PBE0-D3(BJ)": -174.4, "r²SCAN-D4": -171.7, "range": "6.7 kJ/mol, 4% of their mean size", "signs": "agree"}, "entropy_at_298_K_J_mol_K": -209.5, "parting": ["Rh–Cl 2.41 Å, order 0.55", "Al–C 2.31 Å, order 0.34"], "forming": ["Rh–C 2.19 Å, order 0.62", "Al–Cl 2.26 Å, order 0.64"], "other_bonds_between_the_two": ["Rh–Al 2.65 Å, order 0.25"], "charge_on_the_first_reactants_atoms_e": 0.06}, {"what": "the reactants' complex", "enthalpy_over_the_free_reactants_at_298_K_kJ_mol": {"ωB97M-V": -143.7, "PW6B95-D3(BJ)": -148.7, "PBE0-D3(BJ)": -147.7, "r²SCAN-D4": -151.1, "range": "7.4 kJ/mol, 5% of their mean size", "signs": "agree"}, "entropy_at_298_K_J_mol_K": -214.6, "parting": ["Rh–Cl 2.33 Å, order 0.82", "Al–C 2.18 Å, order 0.45"], "forming": ["Rh–C 2.19 Å, order 0.65", "Al–Cl 3.59 Å, order 0.00"], "other_bonds_between_the_two": ["Rh–Al 2.41 Å, order 0.58"], "charge_on_the_first_reactants_atoms_e": -0.01}]}], "rates": {"no_saddle": "The methods enter only by the reaction's free energy, so their agreement says nothing of the rate's error.", "°C": [100, 200, 300, 400], "log10_rate_constant_cm3_per_molecule_and_s": {"hard spheres": [-9.6, -9.6, -9.5, -9.5]}, "ωB97M-V_log10_chance_per_collision": [0.0, 0.0, 0.0, 0.0], "ωB97M-V_limited_at_300_°C_by": "the reactants' meeting, so this is only a ceiling, and the need to line up can make the real rate far lower"}, "doubts": ["Some of these results are doubtful; see the notes after them."], "notes_on_the_results": {"doubts": ["A stage of the singlet path has no saddle in DFT, and its rate takes that stage to be no bottleneck."]}, "run_times": ["search over shapes, conformers and spins, with the learned potential OrbMol-v2, 4 runs (10 to 22 atoms): 20 to 98 s each on 4 vCPUs (AMD EPYC, Intel Xeon).", "ωB97X-D3(BJ) relaxations and vibrations, and single points in four functionals, in PySCF, 2 runs (10 to 16 atoms): 1,614 to 1,721 s each on 16 vCPUs (AMD EPYC).", "ωB97X-D3(BJ) relaxations and vibrations, and single points in four functionals, in PySCF, 2 runs (16 to 22 atoms): 462 to 856 s each on 8 vCPUs (AMD EPYC).", "search for a reaction's path, with the learned potential OrbMol-v2 (32 atoms): 1,291 s on 16 vCPUs (AMD EPYC).", "ωB97X-D3(BJ) single points along a path, and a saddle search from its top, in PySCF (32 atoms): 58,589 s on 32 vCPUs (Intel Xeon).", "ωB97X-D3(BJ) single points along a path, in PySCF (32 atoms): 2,877 s on 32 vCPUs (AMD EPYC).", "ωB97X-D3(BJ) relaxation of a complex, its vibrations, and single points in four functionals, in PySCF, 3 runs (32 atoms): 8,437 to 9,101 s each on 32 vCPUs (AMD EPYC, Intel Xeon)."]}